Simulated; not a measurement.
{"material": "Immm Li₂PdO₂(011) on P6₃/mmc LiNbO₂(0001)", "family": "junctions of semiconductors and insulators", "design": {"substrate": "LiNbO2", "film": "Li2PdO2", "fit": 1}, "method": "One abrupt interface between two stoichiometric slabs in vacuum, at 0 K, with the film strained to the substrate. Each crystal was relaxed beforehand in r²SCAN+rVV10 in VASP. The learned potential PET-MAD ranked its faces and endings, and with D3 chose the arrangement, and but for a ferromagnet set the film's thinning and inner displacements and each slab's far face, which DFT holds as they are. r²SCAN+rVV10 in our DFT code (PAW, 480 eV, dipole correction) relaxed up to 6 Å on each side of the interface, and the same atoms of each slab alone, for up to three pairs of endings. The values are those of the pair with the highest work of separation less what its two cuts cost in the potential. Band edges are those of the unstrained bulk crystals in HSE06, plus any spin–orbit shift from r²SCAN in VASP, lined up by the atoms' potentials in each slab's middle, and followed to the interface along any field there.", "check_against_measurements": {"summary": "The valence offsets were compared with published measurements on 103 pairs, whatever face was measured, and the conduction offsets on 40, many of them derived from measured gaps. They were 0.91 and 0.93 eV off (root mean square). Half of the valence offsets were within 0.38 eV, but 19 missed by over 1 eV, and the worst by 3.9 eV. Sorted afterwards, those with a face that is said to be made neutral by a partly filled plane, or with a warning of a field, did no better than predicting no change, and those with a gap of over 6 eV were about 1.2 eV off. The work and the dipole are unchecked. About a fifth of the library was added after this comparison: most of its magnets, ordered alloys and semimetals, every crystal of over 24 atoms, and those with Pr, Nd or a noble gas.", "properties": {"valence offset": {"bar": "missed, with a mean error in a change of 0.92 eV, against a bar of 0.35 and 1.76 for predicting no change", "least_change_taken_as_resolved": "0.95 eV"}, "conduction offset": {"bar": "missed, with a mean error in a change of 0.70 eV, against a bar of 0.35 and 1.42 for predicting no change", "least_change_taken_as_resolved": "0.95 eV"}}}, "known_limit": "Our DFT code often warns that a k-mesh, which is shifted off Γ, lacks the crystal's symmetry. For 107 bulk crystals with that warning, the HSE06 gaps were within 0.1 eV of VASP's. Its effect on the slabs is untested.", "warnings": ["Nothing tests whether the two crystals would react, or whether this interface could be grown. Other faces, endings or oxygen contents can give very different values."], "caution": "Some of these results are doubtful; see the notes after them.", "substrate": {"formula": "LiNbO2", "space_group": "P6_3/mmc", "lattice_lengths_A": [2.896, 2.896, 10.366], "face": "(0001)", "cells_in_the_ending": 2, "outer_planes_before_relaxing": "Li, O₂ at 1.3 Å, Nb₂ at 2.6 Å", "hse06_gap_eV": 2.36, "spin_orbit_coupling_included": true, "bare_ionisation_energy_eV": 1.78, "bare_electron_affinity_eV": -0.58}, "film": {"formula": "Li2PdO2", "space_group": "Immm", "lattice_lengths_A": [2.988, 3.732, 9.159], "face": "(011)", "cells_in_the_ending": 1, "outer_planes_before_relaxing": "Li, O at 0.5 Å, Pd at 1.0 Å, O at 1.6 Å", "hse06_gap_eV": 3.25, "spin_orbit_coupling_included": true, "bare_ionisation_energy_eV": 4.93, "bare_electron_affinity_eV": 1.68}, "fit": "2 cells of Li₂PdO₂(011) on 4 of LiNbO₂(0001), with [100] along [2-1-10], in 29.1 Å² and 134 atoms; the film is strained by +1.4% and −3.1% in the plane and +0.5% along its normal", "values": {"valence_offset_eV": -2.35, "conduction_offset_eV": -1.47, "work_of_separation_J_per_m2": 1.41, "shortest_distance_across_A": 1.93, "interface_dipole_eV": 0.8, "alignment": "staggered (type II), with the lower conduction edge in Li₂PdO₂ and the higher valence edge in LiNbO₂"}, "standard_errors": {"valence_offset_eV": 0.2, "conduction_offset_eV": 0.2}, "definitions": {"valence_offset_eV": "The film's valence edge less the substrate's.", "conduction_offset_eV": "The film's conduction edge less the substrate's.", "work_of_separation_J_per_m2": "The energy to part the interface into two relaxed slabs, with the film still strained.", "shortest_distance_across_A": "The shortest distance between an atom of the substrate and one of the film.", "interface_dipole_eV": "How far joining raises the film's levels against the substrate's, from where a common vacuum level puts them.", "standard_errors": "Rough allowances for tied endings, a field in a slab or charge in r²SCAN's bands. They aren't statistical, and leave out the method's own error."}, "search": ["the learned potential PET-MAD, with D3's dispersion, relaxed 32 placings, and has a work of separation of 1.79 J/m² for this one", "LiNbO₂(0001) is made neutral by a partly filled outer plane, and ends, before relaxing and in 2 cells of its face, in Li, O₂ at 1.3 Å, Nb₂ at 2.6 Å", "Li₂PdO₂ ends, before relaxing and in one cell of its face, in Li, O at 0.5 Å, Pd at 1.0 Å, O at 1.6 Å"], "other_endings": [], "bonding": "shortest distance across 1.93 Å (O–Li, the film's atom first); contacts within 1.17 times their covalent radii and 0.7 Å of both atoms' shortest: O–Li 6.9 per nm² at 1.93 Å, Pd–Li 6.9 per nm² at 2.47 Å, Li–Li 6.9 per nm² at 2.56 Å", "structure": {"cell_A": [[-1.448, 2.508, 0.0], [-8.688, -5.016, 0.0], [0.0, 0.0, 57.6]], "symbols": "Li O O Nb Nb O O Li Li O O Nb Nb O O Li Li O O Nb Nb O O Li Li O O Nb Nb O O Li Li O O Nb Nb O O Li Li O O Nb Nb O O Li Li O O Nb Nb O O Li Li O O Nb Nb O O Li Li O Pd O Li Li O Pd O Li Li O Pd O Li Li O Pd O Li Li O Pd O Li Li O Pd O Li Li O Pd O Li Li O Pd O Li Li O Pd O Li Li O Pd O Li Li O Pd O Li Li O Pd O Li Li O Pd O Li Li O Pd O Li", "substrate_atoms": 64, "positions_from_the_learned_potential_A": [[-10.09, -2.49, 6.84], [-1.42, 0.85, 7.68], [-4.36, 0.82, 7.75], [-2.91, 1.67, 9.0], [-4.33, -0.83, 9.06], [-1.46, 0.83, 10.34], [-4.33, 0.84, 10.38], [-1.45, 2.5, 11.62], [-2.88, 0.01, 11.61], [-2.9, 1.67, 12.88], [-4.34, -0.84, 12.88], [-1.45, 0.84, 14.2], [-2.9, -1.67, 14.2], [-2.9, 1.67, 15.53], [-4.34, -0.84, 15.53], [0.0, 0.0, 16.79], [-2.9, -0.0, 16.79], [-1.45, 0.84, 18.06], [-2.9, -1.67, 18.06], [-2.9, 1.67, 19.39], [-4.34, -0.84, 19.39], [-1.45, 0.84, 20.71], [-2.9, -1.67, 20.71], [-0.01, 0.0, 21.98], [-2.89, 0.01, 21.98], [-1.46, -0.81, 23.23], [-4.36, -0.83, 23.22], [-1.45, 0.86, 24.56], [-2.92, -1.66, 24.54], [-1.49, -0.79, 25.84], [-4.35, -0.81, 25.85], [-3.01, 0.17, 26.93], [-5.75, 0.02, 6.84], [-5.76, -1.66, 7.68], [-8.71, -1.68, 7.75], [-7.25, -0.84, 9.0], [-8.68, -3.34, 9.06], [-5.8, -1.68, 10.34], [-8.67, -1.66, 10.38], [-5.79, -0.01, 11.62], [-7.23, -2.5, 11.61], [-7.24, -0.84, 12.88], [-8.69, -3.34, 12.88], [-5.79, -1.67, 14.2], [-7.24, -4.18, 14.2], [-7.24, -0.84, 15.53], [-8.69, -3.34, 15.53], [-5.79, -0.0, 16.79], [-7.24, -2.51, 16.79], [-5.79, -1.67, 18.06], [-7.24, -4.18, 18.06], [-7.24, -0.84, 19.39], [-8.69, -3.34, 19.39], [-5.79, -1.67, 20.71], [-7.24, -4.18, 20.71], [-4.35, -2.51, 21.98], [-7.23, -2.51, 21.98], [-7.22, -0.85, 23.23], [-8.69, -3.36, 23.22], [-5.77, -1.69, 24.56], [-8.69, -1.7, 24.54], [-7.22, -0.89, 25.84], [-8.67, -3.36, 25.85], [-7.15, -2.7, 26.93], [-6.32, -2.8, 50.76], [-6.09, -1.0, 50.33], [-4.2, -1.58, 49.84], [-3.78, 0.33, 49.33], [-7.05, -1.55, 48.76], [-4.08, 0.16, 47.43], [-7.34, -1.72, 46.89], [-5.47, -2.31, 46.38], [-5.05, -0.4, 45.87], [-3.24, -1.02, 45.35], [-5.32, -0.56, 43.97], [-3.5, -1.18, 43.45], [-6.71, -3.03, 42.92], [-6.29, -1.11, 42.4], [-4.47, -1.73, 41.88], [-6.56, -1.27, 40.49], [-4.74, -1.89, 39.98], [-4.32, 0.02, 39.45], [-7.53, -1.83, 38.92], [-5.71, -2.45, 38.41], [-7.8, -1.98, 37.02], [-5.98, -2.61, 36.5], [-5.56, -0.69, 35.98], [-3.7, -1.29, 35.45], [-6.95, -3.16, 34.93], [-3.96, -1.44, 33.55], [-7.21, -3.32, 33.03], [-6.8, -1.41, 32.5], [-4.92, -2.01, 31.98], [-4.57, -0.14, 31.51], [-5.15, -2.14, 30.11], [-4.75, -0.31, 29.57], [-8.02, -2.01, 29.13], [-6.15, -2.6, 28.56], [-5.8, -0.73, 27.97], [-2.7, 0.96, 50.76], [-1.02, 0.26, 50.33], [-9.27, -2.83, 49.84], [-7.4, -3.43, 49.33], [-1.98, -0.3, 48.76], [-7.7, -3.6, 47.43], [-2.27, -0.46, 46.89], [-1.85, 1.45, 46.38], [-8.67, -4.16, 45.87], [-8.3, -2.27, 45.35], [-8.94, -4.32, 43.97], [-8.57, -2.43, 43.45], [-3.09, 0.74, 42.92], [-1.22, 0.14, 42.4], [-9.54, -2.99, 41.88], [-1.49, -0.02, 40.49], [-1.12, 1.87, 39.98], [-7.94, -3.74, 39.45], [-2.46, -0.57, 38.92], [-2.09, 1.31, 38.41], [-2.73, -0.73, 37.02], [-2.36, 1.16, 36.5], [-0.49, 0.56, 35.98], [-8.76, -2.54, 35.45], [-3.33, 0.6, 34.93], [-9.03, -2.7, 33.55], [-3.59, 0.44, 33.03], [-1.73, -0.15, 32.5], [-1.31, 1.77, 31.98], [-8.2, -3.88, 31.5], [-1.53, 1.62, 30.11], [-8.44, -3.95, 29.57], [-2.86, -0.92, 29.13], [-2.43, 0.99, 28.56], [-0.64, 0.36, 27.98]], "relaxed_positions_A": [[-10.09, -2.49, 6.84], [-1.42, 0.85, 7.68], [-4.36, 0.82, 7.75], [-2.91, 1.67, 9.0], [-4.33, -0.83, 9.06], [-1.46, 0.83, 10.34], [-4.33, 0.84, 10.38], [-1.45, 2.5, 11.62], [-2.88, 0.01, 11.61], [-2.9, 1.67, 12.88], [-4.34, -0.84, 12.88], [-1.45, 0.84, 14.2], [-2.9, -1.67, 14.2], [-2.9, 1.67, 15.53], [-4.34, -0.84, 15.53], [0.0, 0.0, 16.79], [-2.9, 0.0, 16.79], [-1.45, 0.84, 18.06], [-2.9, -1.67, 18.06], [-2.9, 1.67, 19.39], [-4.34, -0.84, 19.39], [-1.45, 0.84, 20.71], [-2.9, -1.67, 20.71], [-0.01, -0.0, 21.99], [-2.9, 0.01, 21.99], [-1.47, -0.82, 23.26], [-4.37, -0.83, 23.26], [-1.46, 0.85, 24.59], [-2.93, -1.66, 24.58], [-1.5, -0.78, 25.9], [-4.37, -0.81, 25.92], [-3.0, 0.15, 26.92], [-5.75, 0.02, 6.84], [-5.76, -1.66, 7.68], [-8.71, -1.68, 7.75], [-7.25, -0.84, 9.0], [-8.68, -3.34, 9.06], [-5.8, -1.68, 10.34], [-8.67, -1.66, 10.38], [-5.79, -0.01, 11.62], [-7.23, -2.5, 11.61], [-7.24, -0.84, 12.88], [-8.69, -3.34, 12.88], [-5.79, -1.67, 14.2], [-7.24, -4.18, 14.2], [-7.24, -0.84, 15.53], [-8.69, -3.34, 15.53], [-5.79, 0.0, 16.79], [-7.24, -2.51, 16.79], [-5.79, -1.67, 18.06], [-7.24, -4.18, 18.06], [-7.24, -0.84, 19.39], [-8.69, -3.34, 19.39], [-5.79, -1.67, 20.71], [-7.24, -4.18, 20.71], [-4.35, -2.52, 21.99], [-7.24, -2.52, 21.99], [-7.24, -0.86, 23.26], [-8.7, -3.36, 23.26], [-5.79, -1.69, 24.59], [-8.69, -1.71, 24.58], [-7.22, -0.91, 25.9], [-8.68, -3.38, 25.92], [-7.16, -2.67, 26.92], [-6.32, -2.81, 50.75], [-6.09, -1.0, 50.32], [-4.21, -1.59, 49.83], [-3.78, 0.33, 49.33], [-7.05, -1.56, 48.75], [-4.08, 0.15, 47.42], [-7.34, -1.72, 46.89], [-5.47, -2.32, 46.38], [-5.05, -0.41, 45.86], [-3.24, -1.03, 45.35], [-5.32, -0.56, 43.96], [-3.5, -1.18, 43.44], [-6.71, -3.03, 42.92], [-6.29, -1.12, 42.39], [-4.47, -1.74, 41.87], [-6.56, -1.28, 40.49], [-4.74, -1.9, 39.97], [-4.32, 0.02, 39.44], [-7.53, -1.83, 38.92], [-5.71, -2.45, 38.4], [-7.8, -1.99, 37.01], [-5.98, -2.61, 36.5], [-5.56, -0.7, 35.97], [-3.7, -1.3, 35.44], [-6.95, -3.17, 34.93], [-3.97, -1.45, 33.54], [-7.21, -3.33, 33.02], [-6.8, -1.42, 32.49], [-4.93, -2.01, 31.96], [-4.55, -0.14, 31.47], [-5.11, -2.13, 30.05], [-4.72, -0.31, 29.55], [-7.99, -1.99, 29.14], [-6.15, -2.58, 28.55], [-5.77, -0.7, 27.78], [-2.7, 0.95, 50.75], [-1.02, 0.25, 50.32], [-9.27, -2.84, 49.83], [-7.4, -3.43, 49.33], [-1.98, -0.3, 48.75], [-7.7, -3.61, 47.42], [-2.27, -0.47, 46.89], [-1.85, 1.44, 46.38], [-8.67, -4.17, 45.86], [-8.3, -2.28, 45.35], [-8.94, -4.32, 43.96], [-8.57, -2.44, 43.44], [-3.09, 0.73, 42.92], [-1.22, 0.13, 42.39], [-9.54, -2.99, 41.87], [-1.49, -0.02, 40.49], [-1.12, 1.87, 39.97], [-7.94, -3.75, 39.44], [-2.46, -0.58, 38.92], [-2.09, 1.31, 38.4], [-2.73, -0.74, 37.01], [-2.36, 1.15, 36.5], [-0.49, 0.56, 35.97], [-8.77, -2.55, 35.44], [-3.33, 0.59, 34.93], [-9.03, -2.7, 33.54], [-3.59, 0.44, 33.02], [-1.73, -0.16, 32.49], [-1.31, 1.76, 31.96], [-8.19, -3.87, 31.47], [-1.51, 1.66, 30.05], [-8.42, -3.93, 29.55], [-2.82, -0.91, 29.14], [-2.42, 0.99, 28.55], [-0.6, 0.38, 27.78]], "largest_force_eV_per_A": 0.055}, "notes_on_the_results": {"warnings": ["Alone, the slab of LiNbO₂ has states deep in its gap, as a face that isn't fully reconstructed does. Its bare levels, the dipole and the work may therefore be far from a real surface's.", "In r²SCAN's narrower gaps the two crystals' bands overlap, so charge that passes between them may make the offsets too small."]}, "run_times": ["structure search with the learned potential PET-MAD and D3 (134 atoms): 205 s on 16 vCPUs (AMD EPYC).", "r²SCAN+rVV10 potentials and edges of a bulk crystal in our DFT code, 2 runs (5 to 8 atoms): 8 to 11 s each on 16 vCPUs (AMD EPYC, Intel Xeon).", "HSE06 band edges of a bulk crystal in our DFT code, 2 runs (5 to 8 atoms): 5 to 6 s each on 16 vCPUs (AMD EPYC).", "r²SCAN+rVV10 relaxation of a slab in our DFT code, 2 runs (70 to 134 atoms): 36 to 341 s each on 16 vCPUs (AMD EPYC, Intel Xeon).", "r²SCAN+rVV10 single point of a slab in our DFT code, 2 runs (70 to 134 atoms): 24 to 153 s each on 16 vCPUs (AMD EPYC).", "r²SCAN+rVV10 relaxation of a slab in our DFT code (64 atoms): 91 s on 16 vCPUs (AMD EPYC).", "r²SCAN+rVV10 single point of a slab in our DFT code (64 atoms): 195 s on 16 vCPUs (Intel Xeon)."]}